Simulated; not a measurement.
{"material": "Fm-3m Cs₂TeCl₆(110) on Immm RbO(001)", "family": "junctions of semiconductors and insulators", "design": {"substrate": "RbO", "film": "Cs2TeCl6", "fit": 1}, "method": "One abrupt interface between two stoichiometric slabs in vacuum, at 0 K, with the film strained to the substrate. Indices are on the axes of each space group's standard setting. Each crystal was relaxed beforehand in r²SCAN+rVV10 in VASP. The learned potential PET-MAD ranked its faces and endings, and with D3 chose the arrangement, and but for magnetic metals and some other magnets set the film's thinning and inner displacements and each slab's far face, which DFT holds as they are. r²SCAN+rVV10 in our DFT code (PAW, 480 eV, dipole correction) relaxed up to 6 Å on each side of the interface, and the same atoms of each slab alone, for up to three pairs of endings. The values are those of the pair with the highest work of separation less the cost of its two cuts, which is the potential's less what the bare slabs gain in DFT. Band edges are those of the unstrained bulk crystals in HSE06, plus any spin–orbit shift from r²SCAN in VASP, lined up by the atoms' potentials in each slab's middle, and followed to the interface along any field there.", "check_against_measurements": {"summary": "The valence offsets were compared with published measurements on 103 pairs, whatever face was measured, and the conduction offsets on 40, many of them derived from measured gaps. They were 0.91 and 0.93 eV off (root mean square). Half of the valence offsets were within 0.38 eV, but 19 missed by over 1 eV, and the worst by 3.9 eV. Sorted afterwards, those with a face that is said to be made neutral by a partly filled plane, or with a warning of a field, did no better than predicting no change, and those with a gap of over 6 eV were about 1.2 eV off. The work and the dipole are unchecked. About a fifth of the library was added after this comparison: most of its magnets, ordered alloys and semimetals, every crystal of over 24 atoms, and those with Pr, Nd or a noble gas.", "properties": {"valence offset": {"bar": "missed, with a mean error in a change of 0.92 eV, against a bar of 0.35 and 1.76 for predicting no change", "least_change_taken_as_resolved": "0.95 eV"}, "conduction offset": {"bar": "missed, with a mean error in a change of 0.70 eV, against a bar of 0.35 and 1.42 for predicting no change", "least_change_taken_as_resolved": "0.95 eV"}}}, "known_limit": "Our DFT code often warns that a k-mesh, which is shifted off Γ, lacks the crystal's symmetry. For 107 bulk crystals with that warning, the HSE06 gaps were within 0.1 eV of VASP's. Its effect on the slabs is untested.", "warnings": ["Nothing tests how far the two crystals would react in time, or whether this interface could be grown. Other faces, endings or oxygen contents can give very different values."], "caution": "Some of these results are doubtful; see the notes after them.", "substrate": {"formula": "RbO", "space_group": "Immm", "lattice_lengths_A": [4.14, 5.951, 7.025], "face": "(001)", "cells_in_the_ending": 1, "outer_planes_before_relaxing": "Rb, O₂ at 1.7 Å (the cut goes through a plane of Rb₂, and leaves it partly filled, with Rb)", "on_the_relaxed_bare_face": "each element's outermost atom lies at a depth of 0.0 Å for Rb and 1.5 Å for O", "hse06_gap_eV": 3.5, "r2scan_rvv10_gap_without_spin_orbit_coupling_eV": 2.21, "spin_orbit_coupling_included": true, "bare_ionisation_energy_eV": 2.13, "bare_electron_affinity_eV": -1.36}, "film": {"formula": "Cs2TeCl6", "space_group": "Fm-3m", "lattice_lengths_A": [10.383, 10.383, 10.383], "face": "(110)", "cells_in_the_ending": 1, "outer_planes_before_relaxing": "Cl₂, Cs₂TeCl₂ at 1.8 Å (the cut goes through a plane of Cl₄, and leaves it partly filled, with Cl₂)", "on_the_relaxed_bare_face": "each element's outermost atom lies at a depth of 0.0 Å for Cl, 1.7 Å for Te and 1.9 Å for Cs", "note": "The lattice lengths are the unstrained crystal's, and the bare levels the strained film's.", "hse06_gap_eV": 3.19, "r2scan_rvv10_gap_without_spin_orbit_coupling_eV": 2.78, "spin_orbit_coupling_included": true, "bare_ionisation_energy_eV": 6.95, "bare_electron_affinity_eV": 3.76}, "fit": "1 cell of Cs₂TeCl₆(110) on 3 of RbO(001), with [1-10] along [110], in 73.9 Å² and 117 atoms; the film is strained by −0.7% and −2.3% in the plane and +1.4% along its normal", "values": {"valence_offset_eV": -1.07, "conduction_offset_eV": -1.38, "work_of_separation_J_per_m2": 0.3, "shortest_distance_across_A": 3.12, "interface_dipole_eV": 3.75, "alignment": "staggered (type II), with the lower conduction edge in Cs₂TeCl₆ and the higher valence edge in RbO"}, "standard_errors": {}, "definitions": {"valence_offset_eV": "The film's valence edge less the substrate's.", "conduction_offset_eV": "The film's conduction edge less the substrate's.", "work_of_separation_J_per_m2": "The energy to part the interface into two relaxed slabs, with the film still strained.", "shortest_distance_across_A": "The shortest distance between an atom of the substrate and one of the film.", "interface_dipole_eV": "How far joining raises the film's levels against the substrate's, from where a common vacuum level puts them."}, "search": ["the learned potential PET-MAD, with D3's dispersion, relaxed 32 placings, and has a work of separation of 0.47 J/m² for this one", "RbO ends, before relaxing and in one cell of its face, in Rb, O₂ at 1.7 Å (the cut goes through a plane of Rb₂, and leaves it partly filled, with Rb)", "Cs₂TeCl₆ ends, before relaxing and in one cell of its face, in Cl₂, Cs₂TeCl₂ at 1.8 Å (the cut goes through a plane of Cl₄, and leaves it partly filled, with Cl₂)"], "other_endings": [], "bonding": "shortest distance across 3.12 Å (Cl–Rb, the film's atom first); contacts within 1.17 times their covalent radii and 0.7 Å of both atoms' shortest: Cl–Rb 5.4 per nm² at 3.12–3.27 Å", "structure": {"cell_A": [[4.14, 5.951, 0.0], [-8.28, 5.951, 0.0], [0.0, 0.0, 56.0]], "symbols": "Rb O O Rb Rb O O Rb Rb O O Rb Rb O O Rb Rb O O Rb Rb O O Rb Rb O O Rb Rb O O Rb Rb O O Rb Rb O O Rb Rb O O Rb Rb O O Rb Rb O O Rb Rb O O Rb Rb O O Rb Rb O O Rb Rb O O Rb Rb O O Rb Cl Cl Cs Cs Te Cl Cl Cl Cl Cl Cl Cs Cs Te Cl Cl Cl Cl Cl Cl Cs Cs Te Cl Cl Cl Cl Cl Cl Cs Cs Te Cl Cl Cl Cl Cl Cl Cs Cs Te Cl Cl Cl Cl", "substrate_atoms": 72, "positions_from_the_learned_potential_A": [[-0.01, 5.94, 7.24], [-6.22, 5.19, 8.82], [-2.08, 6.7, 8.81], [-0.01, 5.95, 10.55], [-2.07, 8.92, 10.44], [-0.0, 8.17, 12.24], [-4.14, 3.72, 12.24], [-2.07, 8.93, 13.95], [-0.0, 5.95, 14.01], [-6.21, 5.19, 15.74], [-2.07, 6.71, 15.74], [-0.0, 5.95, 17.46], [-2.07, 8.93, 17.53], [-0.0, 8.17, 19.25], [-4.14, 3.73, 19.25], [-2.07, 8.93, 20.97], [-0.0, 5.95, 21.04], [-6.2, 5.19, 22.71], [-2.07, 6.69, 22.73], [0.0, 5.93, 24.58], [-2.03, 8.92, 24.44], [-4.08, 8.19, 26.17], [-4.07, 9.68, 26.11], [-2.02, 9.02, 27.83], [-4.15, 5.94, 7.24], [2.06, 5.19, 8.82], [-6.22, 6.7, 8.81], [-4.15, 5.95, 10.55], [-6.21, 8.92, 10.44], [-4.14, 8.17, 12.24], [-4.14, 9.68, 12.24], [2.07, 2.98, 13.95], [-4.14, 5.95, 14.01], [2.07, 5.19, 15.74], [-6.21, 6.71, 15.74], [-4.14, 5.95, 17.46], [2.07, 2.98, 17.53], [-4.14, 8.17, 19.25], [-4.14, 9.68, 19.25], [2.07, 2.98, 20.97], [-4.14, 5.95, 21.04], [2.07, 5.19, 22.7], [-6.19, 6.69, 22.72], [-4.12, 5.95, 24.61], [-6.15, 8.91, 24.44], [0.04, 2.21, 26.05], [-0.0, 3.69, 26.07], [2.08, 3.09, 27.76], [4.13, 5.94, 7.24], [-2.08, 5.19, 8.82], [2.06, 6.7, 8.81], [4.13, 5.95, 10.55], [-2.07, 2.97, 10.44], [-0.0, 2.22, 12.24], [-0.0, 3.72, 12.24], [-2.07, 2.98, 13.95], [4.14, 5.95, 14.01], [-2.07, 5.19, 15.74], [2.07, 6.71, 15.74], [4.14, 5.95, 17.46], [-2.07, 2.98, 17.53], [-0.0, 2.22, 19.25], [-0.0, 3.73, 19.25], [-2.07, 2.98, 20.97], [4.14, 5.95, 21.04], [-2.08, 5.2, 22.71], [2.07, 6.69, 22.71], [-4.13, 11.89, 24.56], [-2.08, 2.97, 24.44], [-0.02, 8.16, 26.14], [-4.1, 3.7, 26.17], [-2.03, 2.7, 27.83], [1.94, 5.51, 48.76], [-0.08, 2.57, 48.76], [-5.33, 8.58, 46.88], [-1.07, 5.45, 46.86], [-1.13, 1.06, 47.05], [-3.22, 2.54, 46.99], [-7.32, 5.53, 47.0], [-0.11, 2.51, 45.16], [1.99, 5.56, 45.15], [-4.23, 5.56, 45.09], [-2.17, 8.47, 45.08], [-3.19, 2.55, 43.24], [-7.35, 5.54, 43.24], [-3.2, 7.01, 43.24], [-5.27, 8.51, 43.24], [-1.13, 5.52, 43.24], [-2.18, 8.49, 41.43], [-4.22, 5.54, 41.43], [1.99, 5.54, 41.33], [-0.11, 2.54, 41.33], [-5.26, 8.5, 39.52], [-1.14, 5.54, 39.52], [-1.13, 1.06, 39.52], [-3.2, 2.56, 39.52], [-7.34, 5.52, 39.52], [-0.11, 2.54, 37.71], [1.99, 5.54, 37.71], [-4.22, 5.54, 37.61], [-2.18, 8.49, 37.61], [-3.19, 2.55, 35.94], [-7.38, 5.54, 35.93], [-3.2, 7.01, 35.84], [-5.3, 8.5, 35.83], [-1.12, 5.53, 35.8], [-2.14, 8.49, 33.94], [-4.24, 5.53, 33.93], [1.93, 5.6, 33.72], [-0.22, 2.49, 33.85], [-5.28, 8.53, 32.42], [-1.16, 5.54, 32.28], [-1.12, 1.09, 31.94], [-3.21, 2.59, 31.73], [-7.36, 5.53, 32.03], [0.13, 2.73, 30.36], [2.07, 5.65, 29.96]], "relaxed_positions_A": [[-0.01, 5.94, 7.24], [-6.22, 5.19, 8.82], [-2.08, 6.7, 8.81], [-0.01, 5.95, 10.55], [-2.07, 8.92, 10.44], [-0.0, 8.17, 12.24], [-4.14, 3.72, 12.24], [-2.07, 8.93, 13.95], [0.0, 5.95, 14.01], [-6.21, 5.19, 15.74], [-2.07, 6.71, 15.74], [0.0, 5.95, 17.46], [-2.07, 8.93, 17.53], [0.0, 8.17, 19.25], [-4.14, 3.73, 19.25], [-2.07, 8.93, 20.97], [0.0, 5.95, 21.04], [-6.19, 5.21, 22.74], [-2.07, 6.7, 22.75], [0.01, 5.96, 24.6], [-2.02, 8.93, 24.42], [-4.04, 8.21, 26.14], [-4.04, 9.67, 26.08], [-2.02, 9.06, 27.86], [-4.15, 5.94, 7.24], [2.06, 5.19, 8.82], [-6.22, 6.7, 8.81], [-4.15, 5.95, 10.55], [-6.21, 8.92, 10.44], [-4.14, 8.17, 12.24], [-4.14, 9.68, 12.24], [2.07, 2.98, 13.95], [-4.14, 5.95, 14.01], [2.07, 5.19, 15.74], [-6.21, 6.71, 15.74], [-4.14, 5.95, 17.46], [2.07, 2.98, 17.53], [-4.14, 8.17, 19.25], [-4.14, 9.68, 19.25], [2.07, 2.98, 20.97], [-4.14, 5.95, 21.04], [2.07, 5.21, 22.74], [-6.19, 6.69, 22.74], [-4.11, 5.96, 24.61], [-6.13, 8.92, 24.41], [0.05, 2.26, 25.99], [0.02, 3.7, 26.0], [2.08, 3.11, 27.77], [4.13, 5.94, 7.24], [-2.08, 5.19, 8.82], [2.06, 6.7, 8.81], [4.13, 5.95, 10.55], [-2.07, 2.97, 10.44], [-0.0, 2.22, 12.24], [-0.0, 3.72, 12.24], [-2.07, 2.98, 13.95], [4.14, 5.95, 14.01], [-2.07, 5.19, 15.74], [2.07, 6.71, 15.74], [4.14, 5.95, 17.46], [-2.07, 2.98, 17.53], [0.0, 2.22, 19.25], [0.0, 3.73, 19.25], [-2.07, 2.98, 20.97], [4.14, 5.95, 21.04], [-2.07, 5.21, 22.74], [2.07, 6.7, 22.74], [-4.12, 11.9, 24.58], [-2.09, 2.98, 24.44], [-0.02, 8.21, 26.14], [-4.12, 3.72, 26.15], [-1.98, 2.81, 27.89], [1.74, 5.41, 48.81], [-0.28, 2.48, 48.81], [-5.53, 8.49, 46.93], [-1.27, 5.36, 46.91], [-1.34, 0.97, 47.1], [-3.42, 2.45, 47.04], [-7.52, 5.44, 47.05], [-0.31, 2.42, 45.21], [1.79, 5.46, 45.21], [-4.44, 5.47, 45.14], [-2.38, 8.38, 45.14], [-3.39, 2.46, 43.29], [-7.56, 5.45, 43.29], [-3.41, 6.92, 43.29], [-5.47, 8.42, 43.29], [-1.34, 5.43, 43.29], [-2.39, 8.4, 41.48], [-4.42, 5.45, 41.48], [1.78, 5.45, 41.38], [-0.32, 2.45, 41.38], [-5.46, 8.41, 39.57], [-1.35, 5.45, 39.57], [-1.34, 0.97, 39.57], [-3.4, 2.47, 39.57], [-7.55, 5.43, 39.57], [-0.32, 2.45, 37.76], [1.79, 5.45, 37.76], [-4.43, 5.45, 37.66], [-2.39, 8.4, 37.66], [-3.35, 2.39, 35.77], [-7.65, 5.46, 35.75], [-3.41, 6.91, 35.89], [-5.51, 8.35, 35.93], [-1.35, 5.43, 35.93], [-2.37, 8.42, 34.03], [-4.42, 5.46, 34.01], [1.76, 5.45, 34.1], [-0.48, 2.31, 33.78], [-5.6, 8.67, 32.44], [-1.11, 5.46, 32.41], [-1.24, 1.0, 31.71], [-3.36, 2.5, 31.5], [-7.43, 5.51, 31.88], [0.21, 3.29, 30.25], [2.5, 5.95, 29.34]], "largest_force_eV_per_A": 0.163}, "notes_on_the_results": {"warnings": ["Alone, the slab of RbO has states deep in its gap, as a face that isn't fully reconstructed does. Its bare levels, the dipole and the work may therefore be far from a real surface's, and so may the line-up where the crystals hardly bond.", "Cs₂TeCl₆'s bare levels, and so the dipole, are those of its partly filled plane, and may be far from a real surface's. So may the line-up, where the crystals hardly bond.", "The joined cell has next to no gap in r²SCAN, so the offsets depend on how the states there are filled.", "The joined cell has rearranged, moving an atom of Cl in Cs₂TeCl₆ by 1.3 Å, and another search could end elsewhere.", "Relaxation hadn't settled in the joined cell (0.16 eV/Å)."]}, "run_times": ["structure search with the learned potential PET-MAD and D3 (117 atoms): 239 s on 16 vCPUs (AMD EPYC).", "r²SCAN+rVV10 potentials and edges of a bulk crystal in our DFT code, 2 runs (4 to 9 atoms): 5 to 7 s each on 16 vCPUs (AMD EPYC).", "HSE06 band edges of a bulk crystal in our DFT code, 2 runs (4 to 9 atoms): 6 to 10 s each on 16 vCPUs (AMD EPYC).", "r²SCAN+rVV10 relaxation of a slab in our DFT code, 4 runs (72 to 117 atoms): 618 to 4,431 s each on 16 vCPUs (Intel Xeon).", "r²SCAN+rVV10 single point of a slab in our DFT code, 2 runs (72 to 117 atoms): 225 to 879 s each on 16 vCPUs (Intel Xeon).", "r²SCAN+rVV10 relaxation of a slab in our DFT code (45 atoms): 30 s on 16 vCPUs (Intel Xeon).", "r²SCAN+rVV10 single point of a slab in our DFT code (45 atoms): 42 s on 16 vCPUs (Intel Xeon)."]}